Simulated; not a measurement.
{"material": "P-3m1 GeSb₄Te₇(0001) on P6₃/mmc MoS₂(0001)", "family": "junctions of semiconductors and insulators", "design": {"substrate": "MoS2", "film": "GeSb4Te7", "fit": 1}, "method": "Our DFT code. r²SCAN+rVV10 with PAW at 480 eV and a dipole correction, on two stoichiometric slabs that meet at one interface, in vacuum. A metal's slab is about 12 Å thick, and another's about 18 to 22 Å, or less in the densest crystals. The learned potential PET-MAD, with D3, thins the strained film, relaxes each slab's far face, and searches the placings of a few stored endings. It moves a magnetic metal, and some other magnets, only as a whole, and those thin as a usual metal does. For up to three pairs of endings, DFT then relaxes up to 6 Å on each side of the interface, with the rest of the film rigid, and the same atoms of each slab alone. The values are those of the pair with the highest work of separation less the cost of its two cuts, which is the potential's less what the bare slabs gain in DFT. Band edges are the unstrained bulk crystals' in HSE06, plus spin–orbit shifts from r²SCAN in VASP where an element is as heavy as Cu (in a magnet, only with Se, Br, Te or I). They are lined up by the atoms' potentials in each slab's middle, and followed to the interface along any field there. Where a metal's carriers enter r²SCAN's own bands, they are read just behind the relaxed atoms. The crystals were relaxed once beforehand in VASP's r²SCAN+rVV10, and PET-MAD ranked their faces.", "check_against_measurements": {"summary": "The valence offsets were compared with published measurements on 103 pairs, whatever face was measured, and the conduction offsets on 40, many of them derived from measured gaps. They were 0.91 and 0.93 eV off (root mean square). Half of the valence offsets were within 0.38 eV, but 19 missed by over 1 eV, and the worst by 3.9 eV. Sorted afterwards, those with a face that is said to be made neutral by a partly filled plane, or with a warning of a field, did no better than predicting no change, and those with a gap of over 6 eV were about 1.2 eV off. The work and the dipole are unchecked. About a fifth of the library was added after this comparison: most of its magnets, ordered alloys and semimetals, every crystal of over 24 atoms, and those with Pr, Nd or a noble gas.", "properties": {"valence offset": {"bar": "missed, with a mean error in a change of 0.92 eV, against a bar of 0.35 and 1.76 for predicting no change", "least_change_taken_as_resolved": "0.95 eV"}, "conduction offset": {"bar": "missed, with a mean error in a change of 0.70 eV, against a bar of 0.35 and 1.42 for predicting no change", "least_change_taken_as_resolved": "0.95 eV"}}}, "no_result": "The band edges of bulk GeSb₄Te₇ couldn't be calculated, so no DFT was run on the interface. The electrons did not reach self-consistency.", "run_times": ["structure search with the learned potential PET-MAD and D3 (132 atoms): 116 s on 16 vCPUs (Intel Xeon).", "r²SCAN+rVV10 potentials and edges of a bulk crystal in our DFT code, 2 runs (6 to 12 atoms): 5 to 17 s each on 16 vCPUs (AMD EPYC, Intel Xeon).", "HSE06 band edges of a bulk crystal in our DFT code, 2 runs (6 to 12 atoms): 6 to 36 s each on 16 vCPUs (AMD EPYC)."]}